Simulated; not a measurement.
{"material": "Pm-3m YPd₃(100) on Fm-3m GeTe(100)", "family": "metals on semiconductors and insulators", "design": {"substrate": "GeTe Fm-3m", "film": "YPd3", "fit": 1}, "method": "One abrupt interface between two stoichiometric slabs in vacuum, at 0 K, with the film strained to the substrate. Indices are on the axes of each space group's standard setting. Each crystal was relaxed beforehand in r²SCAN+rVV10 in VASP. The learned potential PET-MAD ranked its faces and endings, and with D3 chose the arrangement, and but for magnetic metals and some other magnets set the film's thinning and inner displacements and each slab's far face, which DFT holds as they are. r²SCAN+rVV10 in our DFT code (PAW, 480 eV, dipole correction) relaxed up to 6 Å on each side of the interface, and the same atoms of each slab alone, for up to three pairs of endings. The values are those of the pair with the highest work of separation less the cost of its two cuts, which is the potential's less what the bare slabs gain in DFT. Band edges are those of the unstrained bulk crystals in HSE06, plus any spin–orbit shift from r²SCAN in VASP, lined up by the atoms' potentials in each slab's middle, and followed to the interface along any field there.", "check_against_measurements": {"summary": "The barriers were compared with published measurements on 249 pairs, whatever face was measured and with a pair's two barriers related by its measured gap, and were 0.45 eV off for electrons and 0.53 for holes (root mean square), with the largest misses on wide gaps. Their differences between two substrates under one metal beat predicting none, though for electrons only narrowly without the gaps of over 5 eV, but those between two metals on one substrate didn't: they were 0.44 eV off against 0.38, though 70% of those measured at 0.2 eV or more had the right sign. The works were compared with those of 62 pairs, mostly from liquid drops on ceramics or glass and then raised by 28% (the median by which the solid metals' calculated surface energies exceed their liquids' measured surface tensions), and were 0.76 J/m² too high on average, most of all on nitrides, SiC and diamond, and their differences were worse than predicting none (1.04 against 0.54 J/m²). The dipole is unchecked. Where two metals' barriers were calculated to differ by 0.65 eV or more, the measured difference was typically a third of that, so a ranking of metals is the calculation's, and may not hold in real contacts. The 25 electron barriers that were calculated at 0.6 eV or less, with 1.5 eV or more for holes, were 0.5 eV too low on average. About a fifth of the library was added after this comparison: most of its magnets, ordered alloys and semimetals, every crystal of over 24 atoms, and those with Pr, Nd or a noble gas. Eleven electron barriers with those metals, seven of them Cr's, were then 0.77 eV off, or 0.43 without Cr on BN, which was 2.2 eV too low. Three more were stopped unfinished.", "properties": {"electron barrier": {"bar": "missed, with an error in a change of substrate of 0.63 eV, against a bar of 0.40 and 1.31 for predicting no change", "least_change_taken_as_resolved": "0.65 eV"}, "hole barrier": {"bar": "missed, with an error in a change of substrate of 0.80 eV, against a bar of 0.40 and 1.71 for predicting no change", "least_change_taken_as_resolved": "0.8 eV"}}, "failed": {"a barrier's change between two metals on one substrate": "an error of 0.44 eV, against a bar of 0.40 and 0.38 for predicting no change", "work of separation": "an error in a change of 1.04 J/m², against a bar of 0.45 and 0.54 for predicting no change"}}, "known_limit": "Against measurements of liquid metals on crystals with a gap, this method's works of separation did worse than predicting no change. They are those of ideal, clean faces, and can be many times the measured ones, above all on diamond, SiC and nitrides. Our DFT code often warns that a k-mesh, which is shifted off Γ, lacks the crystal's symmetry. For 107 bulk crystals with that warning, the HSE06 gaps were within 0.1 eV of VASP's. Its effect on the slabs is untested.", "warnings": ["Spin–orbit coupling may close or invert GeTe's gap, which these edges don't allow for, so they may be out by a few tenths of an eV.", "Nothing tests how far the two crystals would react in time, or whether this interface could be grown. Other faces, endings or oxygen contents can give very different values."], "caution": "Some of these results are doubtful; see the notes after them.", "substrate": {"formula": "GeTe", "space_group": "Fm-3m", "lattice_lengths_A": [5.945, 5.945, 5.945], "face": "(100)", "cells_in_the_ending": 1, "outer_planes_before_relaxing": "GeTe, GeTe at 3.0 Å", "on_the_relaxed_bare_face": "each element's outermost atom lies at a depth of 0.0 Å for Te and 0.2 Å for Ge", "hse06_gap_eV": 0.28, "r2scan_rvv10_gap_without_spin_orbit_coupling_eV": 0.12, "spin_orbit_coupling_included": true, "bare_ionisation_energy_eV": 4.28, "bare_electron_affinity_eV": 4.0}, "film": {"formula": "YPd3", "space_group": "Pm-3m", "lattice_lengths_A": [4.083, 4.083, 4.083], "face": "(100)", "cells_in_the_ending": 1, "outer_planes_before_relaxing": "Pd₂, YPd at 2.0 Å", "on_the_relaxed_bare_face": "each element's outermost atom lies at a depth of 0.0 Å for Pd and 1.9 Å for Y", "note": "The lattice lengths are the unstrained crystal's, and the bare levels the strained film's.", "bare_work_function_eV": 4.82}, "fit": "1 cell of YPd₃(100) on 1 of GeTe(100), with [001] along [011], in 17.7 Å² and 28 atoms; the film is strained by +2.9% and +2.9% in the plane and −3.1% along its normal", "values": {"electron_barrier_eV": 0.49, "hole_barrier_eV": -0.21, "work_of_separation_J_per_m2": 2.22, "shortest_distance_across_A": 2.67, "interface_dipole_eV": 0.34}, "standard_errors": {"electron_barrier_eV": 0.21, "hole_barrier_eV": 0.21, "interface_dipole_eV": 0.21}, "definitions": {"electron_barrier_eV": "The substrate's conduction edge less the Fermi level.", "hole_barrier_eV": "The Fermi level less the substrate's valence edge.", "work_of_separation_J_per_m2": "The energy to part the interface into two relaxed slabs, with the film still strained.", "shortest_distance_across_A": "The shortest distance between an atom of the substrate and one of the film.", "interface_dipole_eV": "How far joining raises the film's levels against the substrate's, from where a common vacuum level puts them.", "standard_errors": "Rough allowances for tied endings, a field in a slab, charge in r²SCAN's bands or a semimetal's gap on the k-mesh. They aren't statistical, and leave out the method's own error."}, "search": ["the learned potential PET-MAD, with D3's dispersion, relaxed 32 placings of 2 pairs of endings, and has a work of separation of 2.31 J/m² for this one", "GeTe ends, before relaxing and in one cell of its face, in GeTe, GeTe at 3.0 Å", "YPd₃ ends, before relaxing and in one cell of its face, in Pd₂, YPd at 2.0 Å"], "other_endings": ["in the same DFT with YPd₃ ending in YPd, Pd₂ at 2.0 Å, which ranks 0.37 J/m² behind: electron barrier 0.55 eV, hole barrier −0.27 eV, dipole −0.99 eV and work of separation 1.85 J/m², with a bare work function of 3.55 eV for YPd₃ and Pd–Ge nearest across (its joined cell's furthest atom, of Ge, moved 1.09 Å; less sure, for charge in r²SCAN's own bands and a negative barrier)"], "bonding": "shortest distance across 2.67 Å (Pd–Ge, the film's atom first); contacts within 1.17 times their covalent radii and 0.7 Å of both atoms' shortest: Pd–Ge 22.6 per nm² at 2.67 Å, Pd–Te 22.6 per nm² at 2.79–2.80 Å", "structure": {"cell_A": [[4.204, 0.0, 0.0], [0.0, 4.204, 0.0], [0.0, 0.0, 46.08]], "symbols": "Ge Te Ge Te Ge Te Ge Te Ge Te Ge Te Ge Te Ge Te Y Pd Pd Pd Y Pd Pd Pd Y Pd Pd Pd", "substrate_atoms": 16, "positions_from_the_learned_potential_A": [[2.1, 2.27, 6.83], [0.0, 4.08, 6.65], [4.2, 0.09, 9.49], [2.1, 2.0, 9.61], [2.1, 2.1, 12.63], [0.0, 0.0, 12.63], [0.0, 0.0, 15.6], [2.1, 2.1, 15.6], [2.1, 2.1, 18.58], [0.0, 0.0, 18.58], [0.0, 0.0, 21.55], [2.1, 2.1, 21.55], [1.9, 2.1, 24.41], [0.03, 4.2, 24.48], [0.01, 4.18, 27.86], [2.12, 2.09, 27.44], [2.12, 2.08, 39.43], [0.01, 4.18, 39.19], [0.02, 2.08, 37.43], [2.12, 4.18, 37.43], [2.12, 2.08, 35.42], [0.02, 4.18, 35.43], [0.02, 2.08, 33.46], [2.12, 4.18, 33.46], [2.12, 2.08, 31.49], [0.02, 4.18, 31.5], [0.02, 2.08, 29.44], [2.11, 4.18, 29.43]], "relaxed_positions_A": [[2.1, 2.27, 6.83], [0.0, 4.08, 6.65], [4.2, 0.09, 9.49], [2.1, 2.0, 9.61], [2.1, 2.1, 12.63], [0.0, 0.0, 12.63], [0.0, 0.0, 15.6], [2.1, 2.1, 15.6], [2.1, 2.1, 18.58], [0.0, 0.0, 18.58], [0.0, 0.0, 21.55], [2.1, 2.1, 21.55], [1.9, 2.12, 24.35], [-0.02, 4.2, 24.39], [0.02, 4.18, 27.85], [2.12, 2.08, 27.66], [2.12, 2.08, 39.46], [0.01, 4.18, 39.23], [0.02, 2.08, 37.47], [2.12, 4.18, 37.47], [2.11, 2.08, 35.45], [0.02, 4.18, 35.46], [0.01, 2.08, 33.51], [2.12, 4.18, 33.51], [2.12, 2.08, 31.53], [0.01, 4.18, 31.56], [0.02, 2.08, 29.5], [2.12, 4.18, 29.5]], "largest_force_eV_per_A": 0.027}, "notes_on_the_results": {"warnings": ["The Fermi level has reached r²SCAN's own valence band, whose carriers hold it back, so the barriers are less sure. The edges are read just behind the relaxed atoms.", "A negative barrier's size isn't reliable, since the edges were corrected after the charge had settled, and the k-mesh misses the band's extremum. It means that there is little or no barrier, and that the other is about the gap."]}, "run_times": ["structure search with the learned potential PET-MAD and D3 (28 atoms): 106 s on 16 vCPUs (AMD EPYC).", "r²SCAN+rVV10 potentials and edges of a bulk crystal in our DFT code (2 atoms): 3 s on 16 vCPUs (AMD EPYC).", "HSE06 band edges of a bulk crystal in our DFT code (2 atoms): 5 s on 16 vCPUs (AMD EPYC).", "r²SCAN+rVV10 relaxation of a slab in our DFT code, 5 runs (12 to 28 atoms): 26 to 151 s each on 16 vCPUs (Intel Xeon).", "r²SCAN+rVV10 single point of a slab in our DFT code, 5 runs (12 to 28 atoms): 13 to 112 s each on 16 vCPUs (Intel Xeon)."]}